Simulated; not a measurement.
{"series": "Mg at the Σ13 (510)[001] symmetric tilt boundary of fcc metals", "what_changes": "the host", "about": "These values are gathered from the members' own records, and the series may have further members that aren't given here. A pair of members is compared in the methods that have both. The methods disagree on it if two put it in opposite orders, each by more than any stated margin, and it's otherwise too close to tell if one is within that margin. Signs are counted likewise. A percentage is null where the mean size is within the margin. Agreement between methods doesn't show that they're right.", "quantities": [{"quantity": "segregation energy, in eV: the guest's lowest form at the boundary less its lowest in the bulk, so negative where it's bound", "methods_and_checks": ["r²SCAN relaxations, from a learned potential's search, with the other methods as single points on those structures, scaled to their own lattices. They're at 0 K, with one guest in a small periodic cell. In our tests on 14 cases in metals, twice the area moved the lowest segregation energy by 0.04 eV on average (6% of the mean size, and at most 0.20 eV), and the change in the work of separation by 0.05 eV on average (5% of the mean size, and at most 0.39 eV). Harder searches on other potentials found a form over 0.05 eV lower, in the bulk or at the boundary, in none of 40 random cases, and on the faces in 1 of 40. This sort missed its lab check, of segregation energies in metals. Differences between guests' enthalpies in one metal were off by 0.43 eV, or 139% of their measured size. The median of three of our higher-energy boundaries stood for a polycrystal. Ours is the lowest site's energy at 0 K, while a measurement is made hot, and averages over many sites."], "members": [{"member": "Al", "r²SCAN": -0.62, "PBEsol": -0.54, "RPBE": -0.53}, {"member": "Cu", "r²SCAN": -1.03, "PBEsol": -1.07, "RPBE": -0.88}], "agreement": {"margin": 0.05, "all methods": {"on_each_member's_sign": {"agree": 2, "disagree": 0}, "on_each_pair's_order": {"agree": 1, "disagree": 0}}, "PBEsol against r²SCAN": {"on_each_member's_sign": {"agree": 2, "disagree": 0}, "on_each_pair's_order": {"agree": 1, "disagree": 0}, "mean_difference": 0.02, "mean_absolute_difference_as_percent_of_the_mean_size": 7.3, "mean_absolute_difference_in_changes_between_members_as_percent_of_their_mean_size": 29.3}, "RPBE against r²SCAN": {"on_each_member's_sign": {"agree": 2, "disagree": 0}, "on_each_pair's_order": {"agree": 1, "disagree": 0}, "mean_difference": 0.12, "mean_absolute_difference_as_percent_of_the_mean_size": 14.5, "mean_absolute_difference_in_changes_between_members_as_percent_of_their_mean_size": 14.6}}}, {"quantity": "change in the ideal work of separation, in eV for each guest, when the boundary is parted into two free faces, with the guest in its lowest form on or just under either face", "methods_and_checks": ["r²SCAN relaxations, from a learned potential's search, with the other methods as single points on those structures, scaled to their own lattices. They're at 0 K, with one guest in a small periodic cell. In our tests on 14 cases in metals, twice the area moved the lowest segregation energy by 0.04 eV on average (6% of the mean size, and at most 0.20 eV), and the change in the work of separation by 0.05 eV on average (5% of the mean size, and at most 0.39 eV). Harder searches on other potentials found a form over 0.05 eV lower, in the bulk or at the boundary, in none of 40 random cases, and on the faces in 1 of 40. This sort passed its lab check, of the sign of a guest's effect on cohesion in metals. Most of those measurements are loose, and the size of the change is unchecked."], "members": [{"member": "Al", "r²SCAN": 0.23, "PBEsol": 0.17, "RPBE": 0.2}, {"member": "Cu", "r²SCAN": 0.11, "PBEsol": 0.07, "RPBE": 0.33}], "agreement": {"margin": 0.05, "all methods": {"on_each_member's_sign": {"agree": 2, "disagree": 0}, "on_each_pair's_order": {"agree": 0, "disagree": 1}}, "PBEsol against r²SCAN": {"on_each_member's_sign": {"agree": 2, "disagree": 0}, "on_each_pair's_order": {"agree": 1, "disagree": 0}, "mean_difference": -0.05, "mean_absolute_difference_as_percent_of_the_mean_size": 29.4, "mean_absolute_difference_in_changes_between_members_as_percent_of_their_mean_size": 16.7}, "RPBE against r²SCAN": {"on_each_member's_sign": {"agree": 2, "disagree": 0}, "on_each_pair's_order": {"agree": 0, "disagree": 1}, "mean_difference": 0.095, "mean_absolute_difference_as_percent_of_the_mean_size": 73.5, "mean_absolute_difference_in_changes_between_members_as_percent_of_their_mean_size": 208.3}}}]}